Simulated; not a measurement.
{"formula": "Rb3Y(IO3)6", "space_group": "P-1", "property": "Bader charges", "method": {"name": "r²SCAN, with Bader's analysis of the density", "program": "our DFT code", "known_error": "In our tests on over 100 crystals, our DFT code's and VASP's mean charges of an element differed by 0.01 e in the median, and by about 0.3 e at most, in perchlorates, where our DFT code's match a calculation with all the electrons."}, "notes": ["Sites are numbered by element in the order of the structure's list, and are given only where an element's atoms differ by 0.05 e or more.", "A Bader charge is not an oxidation state: in a salt it's usually smaller, and in an alloy it also counts how the atoms share the space.", "Our own script averages the atoms' charges, and gives any maximum of the density on a bond between two like atoms of a non-metal or metalloid to those atoms.", "The values leave out spin–orbit coupling.", "The remaining notes are on the crystal's structure and ground state.", "The gap in r²SCAN is typically 20 to 30% too narrow, by our tests."], "structure": {"cell": {"a": 7.144, "b": 7.155, "c": 10.881, "alpha": 72.15, "beta": 87.57, "gamma": 72.21}, "sites": [["Rb", "1a", 0, 0, 0], ["Rb", "2i", 0.0214, 0.1668, 0.6035], ["Y", "1e", 0.5, 0.5, 0], ["I", "2i", 0.0287, 0.5651, 0.8068], ["I", "2i", 0.4521, 0.4048, 0.3704], ["I", "2i", 0.4796, 0.9577, 0.1916], ["O", "2i", 0.1394, 0.299, 0.8117], ["O", "2i", 0.1464, 0.6968, 0.6728], ["O", "2i", 0.1756, 0.5744, 0.9396], ["O", "2i", 0.2039, 0.403, 0.405], ["O", "2i", 0.214, 0.065, 0.1857], ["O", "2i", 0.4073, 0.5119, 0.194], ["O", "2i", 0.4353, 0.656, 0.3885], ["O", "2i", 0.4475, 0.9678, 0.6785], ["O", "2i", 0.4591, 0.8429, 0.9444]], "relaxed_in": "r²SCAN", "starting_structure": "a guess, made by putting other elements into another crystal's structure, and relaxing or resizing it with learned potentials"}, "values": {"mean_charges_e": {"Rb": 0.89, "Y": 2.33, "I": 2.7, "O": -1.18}, "charges_of_unlike_sites_e": {"O1": -1.17, "O2": -1.14, "O3": -1.22, "O4": -1.15, "O5": -1.17, "O6": -1.23, "O7": -1.15, "O8": -1.13, "O9": -1.23}, "mean_basin_volumes_Å3": {"Rb": 26.2, "Y": 12.7, "I": 16.5, "O": 17.1}}, "ground_state": {"method": "r²SCAN", "program": "our DFT code", "energy_above_hull_meV_per_atom": 0, "magnetic_order": "none"}, "run_times": {"this_property": ["Our DFT code, r²SCAN single point with Bader charges (28 atoms, 90 k-points): 61 s on 16 vCPUs (Intel Xeon)."]}}